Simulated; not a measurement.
{"material": "Fm-3m Rh(100) on P4/nmm SnO(001)", "family": "metals on semiconductors and insulators", "design": {"substrate": "SnO", "film": "Rh", "fit": 1}, "method": "One abrupt interface between two stoichiometric slabs in vacuum, at 0 K, with the film strained to the substrate. Each crystal was relaxed beforehand in r²SCAN+rVV10 in VASP. The learned potential PET-MAD ranked its faces and endings, and with D3 chose the arrangement, and but for a ferromagnet set the film's thinning and inner displacements and each slab's far face, which DFT holds as they are. r²SCAN+rVV10 in our DFT code (PAW, 480 eV, dipole correction) relaxed up to 6 Å on each side of the interface, and the same atoms of each slab alone, for up to three pairs of endings. The values are those of the pair with the highest work of separation less what its two cuts cost in the potential. Band edges are those of the unstrained bulk crystals in HSE06, plus any spin–orbit shift from r²SCAN in VASP, lined up by the atoms' potentials in each slab's middle, and followed to the interface along any field there.", "check_against_measurements": {"summary": "The barriers were compared with published measurements on 249 pairs, whatever face was measured and with a pair's two barriers related by its measured gap, and were 0.45 eV off for electrons and 0.53 for holes (root mean square), with the largest misses on wide gaps. Their differences between two substrates under one metal beat predicting none, though for electrons only narrowly without the gaps of over 5 eV, but those between two metals on one substrate didn't: they were 0.44 eV off against 0.38, though 70% of those measured at 0.2 eV or more had the right sign. The works were compared with those of 62 pairs, mostly from liquid drops on ceramics or glass and then raised by 28% (the median by which the solid metals' calculated surface energies exceed their liquids' measured surface tensions), and were 0.76 J/m² too high on average, most of all on nitrides, SiC and diamond, and their differences were worse than predicting none (1.04 against 0.54 J/m²). The dipole is unchecked. Where two metals' barriers were calculated to differ by 0.65 eV or more, the measured difference was typically a third of that, so a ranking of metals is the calculation's, and may not hold in real contacts. The 25 electron barriers that were calculated at 0.6 eV or less, with 1.5 eV or more for holes, were 0.5 eV too low on average. About a fifth of the library was added after this comparison: most of its magnets, ordered alloys and semimetals, every crystal of over 24 atoms, and those with Pr, Nd or a noble gas. Eleven electron barriers with those metals, seven of them Cr's, were then 0.77 eV off, or 0.43 without Cr on BN, which was 2.2 eV too low. Three more were stopped unfinished.", "properties": {"electron barrier": {"bar": "missed, with an error in a change of substrate of 0.63 eV, against a bar of 0.40 and 1.31 for predicting no change", "least_change_taken_as_resolved": "0.65 eV"}, "hole barrier": {"bar": "missed, with an error in a change of substrate of 0.80 eV, against a bar of 0.40 and 1.71 for predicting no change", "least_change_taken_as_resolved": "0.8 eV"}}, "failed": {"a barrier's change between two metals on one substrate": "an error of 0.44 eV, against a bar of 0.40 and 0.38 for predicting no change", "work of separation": "an error in a change of 1.04 J/m², against a bar of 0.45 and 0.54 for predicting no change"}}, "known_limit": "Against measurements of liquid metals on crystals with a gap, this method's works of separation did worse than predicting no change. They are those of ideal, clean faces, and can be many times the measured ones, above all on diamond, SiC and nitrides.", "warnings": ["Nothing tests whether the two crystals would react, or whether this interface could be grown. Other faces, endings or oxygen contents can give very different values."], "caution": "Some of these results are doubtful; see the notes after them.", "substrate": {"formula": "SnO", "space_group": "P4/nmm", "lattice_lengths_A": [3.797, 3.797, 4.771], "face": "(001)", "cells_in_the_ending": 1, "outer_planes_before_relaxing": "Sn, O₂ at 1.2 Å, Sn at 2.3 Å", "hse06_gap_eV": 0.24, "spin_orbit_coupling_included": true, "bare_ionisation_energy_eV": 4.37, "bare_electron_affinity_eV": 4.12}, "film": {"formula": "Rh", "space_group": "Fm-3m", "lattice_lengths_A": [3.795, 3.795, 3.795], "face": "(100)", "cells_in_the_ending": 1, "outer_planes_before_relaxing": "Rh, Rh at 1.9 Å", "bare_work_function_eV": 5.18}, "fit": "2 cells of Rh(100) on 1 of SnO(001), with [010] along [100], in 14.4 Å² and 34 atoms; the film is strained by +0.1% and +0.1% in the plane and +0.0% along its normal", "values": {"electron_barrier_eV": 0.21, "hole_barrier_eV": 0.04, "work_of_separation_J_per_m2": 2.7, "shortest_distance_across_A": 2.79, "interface_dipole_eV": 0.85}, "standard_errors": {"electron_barrier_eV": 0.2, "hole_barrier_eV": 0.2}, "definitions": {"electron_barrier_eV": "The substrate's conduction edge less the Fermi level.", "hole_barrier_eV": "The Fermi level less the substrate's valence edge.", "work_of_separation_J_per_m2": "The energy to part the interface into two relaxed slabs, with the film still strained.", "shortest_distance_across_A": "The shortest distance between an atom of the substrate and one of the film.", "interface_dipole_eV": "How far joining raises the film's levels against the substrate's, from where a common vacuum level puts them.", "standard_errors": "Rough allowances for tied endings, a field in a slab or charge in r²SCAN's bands. They aren't statistical, and leave out the method's own error."}, "search": ["the learned potential PET-MAD, with D3's dispersion, relaxed 32 placings, and has a work of separation of 2.61 J/m² for this one", "SnO ends, before relaxing and in one cell of its face, in Sn, O₂ at 1.2 Å, Sn at 2.3 Å"], "other_endings": [], "bonding": "shortest distance across 2.79 Å (Rh–Sn, the film's atom first); contacts within 1.17 times their covalent radii and 0.7 Å of both atoms' shortest: Rh–Sn 27.7 per nm² at 2.79 Å", "structure": {"cell_A": [[3.797, 0.0, 0.0], [0.0, 3.797, 0.0], [0.0, 0.0, 48.0]], "symbols": "Sn O O Sn Sn O O Sn Sn O O Sn Sn O O Sn Sn O O Sn Rh Rh Rh Rh Rh Rh Rh Rh Rh Rh Rh Rh Rh Rh", "substrate_atoms": 20, "positions_from_the_learned_potential_A": [[3.79, 1.9, 6.52], [3.79, 0.0, 7.68], [1.89, 1.9, 7.68], [1.89, 0.0, 8.83], [0.0, 1.9, 11.42], [0.0, 0.0, 12.58], [1.9, 1.9, 12.58], [1.9, 0.0, 13.73], [0.0, 1.9, 16.2], [0.0, 0.0, 17.35], [1.9, 1.9, 17.35], [1.9, 0.0, 18.5], [0.0, 1.9, 20.97], [0.0, 0.0, 22.12], [1.9, 1.9, 22.12], [1.9, 0.0, 23.27], [0.01, 1.89, 25.9], [0.0, 3.79, 27.03], [1.9, 1.89, 27.03], [1.9, 3.79, 28.2], [0.01, 3.79, 41.48], [0.0, 1.9, 39.68], [0.0, 3.8, 37.78], [0.01, 1.9, 35.89], [0.0, 3.8, 34.0], [0.0, 1.9, 32.11], [0.0, 3.79, 30.26], [1.91, 1.9, 41.48], [1.9, 3.79, 39.68], [1.9, 1.9, 37.78], [1.9, 3.8, 35.89], [1.9, 1.9, 34.0], [1.9, 3.8, 32.12], [1.9, 1.9, 30.26]], "relaxed_positions_A": [[3.79, 1.9, 6.52], [3.79, 0.0, 7.68], [1.89, 1.9, 7.68], [1.89, 0.0, 8.83], [0.0, 1.9, 11.42], [0.0, 0.0, 12.58], [1.9, 1.9, 12.58], [1.9, 0.0, 13.73], [0.0, 1.9, 16.2], [0.0, 0.0, 17.35], [1.9, 1.9, 17.35], [1.9, 0.0, 18.5], [0.0, 1.9, 20.97], [0.0, 0.0, 22.12], [1.9, 1.9, 22.12], [1.9, 0.0, 23.27], [0.0, 1.9, 25.84], [0.0, 3.8, 26.97], [1.9, 1.9, 26.97], [1.9, 3.8, 28.17], [0.01, 3.79, 41.43], [0.0, 1.9, 39.63], [0.0, 3.8, 37.74], [0.0, 1.9, 35.84], [0.0, 3.8, 33.95], [0.0, 1.9, 32.06], [0.0, 3.8, 30.21], [1.9, 1.9, 41.43], [1.9, 3.79, 39.63], [1.9, 1.9, 37.74], [1.9, 3.8, 35.84], [1.9, 1.9, 33.95], [1.9, 3.8, 32.05], [1.9, 1.9, 30.21]], "largest_force_eV_per_A": 0.022}, "notes_on_the_results": {"warnings": ["r²SCAN all but closes SnO's gap, so its edges are less sure.", "The Fermi level has reached r²SCAN's own valence band, whose carriers hold it back, so the barriers are less sure. The edges are read just behind the relaxed atoms."]}, "run_times": ["structure search with the learned potential PET-MAD and D3 (34 atoms): 81 s on 16 vCPUs (AMD EPYC).", "r²SCAN+rVV10 potentials and edges of a bulk crystal in our DFT code (4 atoms): 7 s on 16 vCPUs (Intel Xeon).", "HSE06 band edges of a bulk crystal in our DFT code (4 atoms): 8 s on 16 vCPUs (AMD EPYC).", "r²SCAN+rVV10 relaxation of a slab in our DFT code, 3 runs (14 to 34 atoms): 13 to 66 s each on 16 vCPUs (AMD EPYC, Intel Xeon).", "r²SCAN+rVV10 single point of a slab in our DFT code, 3 runs (14 to 34 atoms): 10 to 115 s each on 16 vCPUs (AMD EPYC, Intel Xeon)."]}